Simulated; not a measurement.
{"formula": "K3LaSb2O6", "space_group": "P-3m1", "property": "Bader charges", "method": {"name": "r²SCAN, with Bader's analysis of the density", "program": "our DFT code", "known_error": "In our tests on over 100 crystals, our DFT code's and VASP's mean charges of an element differed by 0.01 e in the median, and by about 0.3 e at most, in perchlorates, where our DFT code's match a calculation with all the electrons."}, "notes": ["A Bader charge is not an oxidation state: in a salt it's usually smaller, and in an alloy it also counts how the atoms share the space.", "Our own script averages the atoms' charges, and gives any maximum of the density on a bond between two like atoms of a non-metal or metalloid to those atoms.", "The values leave out spin–orbit coupling.", "The remaining notes are on the crystal's structure and ground state.", "The gap in r²SCAN is typically 20 to 30% too narrow, by our tests."], "values": {"mean_charges_e": {"K": 0.84, "La": 2.18, "Sb": 1.72, "O": -1.36}, "mean_basin_volumes_Å3": {"K": 20.2, "La": 18.4, "Sb": 27.1, "O": 17.8}}, "structure": {"cell": {"a": 6.216, "c": 7.171}, "sites": [["K", "1a", 0, 0, 0], ["K", "2d", "1/3", "2/3", 0.3594], ["La", "1b", 0, 0, 0.5], ["Sb", "2d", "1/3", "2/3", 0.8343], ["O", "6i", 0.1773, 0.8227, 0.7005]], "relaxed_in": "r²SCAN", "starting_structure": "a guess, made by putting other elements into another crystal's structure, and relaxing or resizing it with learned potentials"}, "ground_state": {"method": "r²SCAN", "program": "our DFT code", "energy_above_hull_meV_per_atom": 0, "magnetic_order": "none"}, "run_times": {"this_property": ["Our DFT code, r²SCAN single point with Bader charges (12 atoms, 180 k-points): 16 s on 4 vCPUs (Intel Xeon)."]}}